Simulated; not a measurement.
{"property": "local vibrational modes of a defect", "host": "monoclinic HfO₂", "formula": "HfO2", "defect": "an interstitial C", "symbol": "C_i", "charge": "+2", "space_group_of_the_host": "P2_1/c", "series": ["Local modes of an interstitial atom in monoclinic HfO₂", "Local modes of C_i in monoclinic HfO₂, by charge", "Local modes of C_i(+2) across hosts"], "method": "Every value is calculated by DFT, and not measured, in the plane-wave PAW program VASP 6.6.1, and is in the meta-GGA r²SCAN unless it's under another method's name. The cell has 96 sites, on the lattice of r²SCAN in our DFT code, with one mean-value k-point, a cutoff of 500 eV and the PAW files C_GW_new, Hf_sv_GW and O_GW_new. Its charge has a uniform background, and its forces no correction for that. Each run began with a rough one in PBEsol, from neutral atoms, whose mismatch in charge can set off a BRMIX warning there. The form and spin that it starts from were the lowest at this charge in HSE06, in a search of many sites, shapes and spins in our DFT code, in which this charge is stable for some Fermi levels. That leaves out states whose carrier spreads into the host's bands. Such a search misses a lower form in about 4% of cases. r²SCAN relaxed that start, and moved the light atom (C#1) by ±0.02 Å along three axes. The other force constants began as the perfect supercell's in r²SCAN, with guessed springs for new bonds. Those that a local mode needs were then calculated, by further moves along it, until at least 95% of it lay along calculated moves. That analysis is by our own code. To compare methods, the screened hybrid HSE06 and the GGAs PBEsol and RPBE were each set to relax the defect in that cell, and to move it there along the highest of those modes, up to three (only the highest of a degenerate set), allowing for a small change in their shape. As a check, r²SCAN did the same in a larger cell, of 144 sites. All keep that one lattice. Each method's own would change its values. There is no dispersion term, spin–orbit coupling, temperature or zero-point expansion of the lattice.", "lab_check": "For modes of heavier atoms, r²SCAN passed a check against 45 measured lines in semiconductors, with none in an oxide. It found no mode for one. Its harmonic values of the rest were 2.0% off on average and 9% at worst, and its changes between defects in one host were 8% off, with the right sign in 269 of the 270 that were over 3%. HSE06 was about 2% off, and PBEsol and RPBE 3 to 4% too low. Over both H and heavier atoms, 45 isotope shifts were 4.6% off. Most of the measured lines were read in abstracts, reviews and tables, and no mode in a gap of the host's bands was among them.", "known_error": "In 95 defects in oxides, nitrides and other crystals with wide gaps, a cell of about twice this size changed local modes by 0.5% on average and 2.6% at most, but for one that relaxed otherwise. A 2×2×2 k-mesh changed those of about 120 defects by 0.2% on average and 3% at most. Harder PAW files at 950 eV changed 115 defects' modes by 0.5% on average and 7% at most. Moving every atom changed three defects' by at most 0.2%. A mode near a band's edge can count as local in one cell and not in another, and one can be missed if it's weakly localised, above all in a gap, or if it lies mostly on a displaced neighbour. Under 1,000 cm⁻¹ HSE06's values, which come from its forces, are now and then rough. ", "definitions": "A local mode here lies outside the perfect crystal's phonon bands (over 1% above their top, or in a gap and 2.5% clear of them), and has at least 30% of its kinetic energy on the light atoms and their neighbours. The defect's other atoms may have modes of their own, which are given apart, and only where they were calculated and lie over 2% above the bands. The point group is that of the atoms within about 3 Å of the defect, to 0.05 Å. Modes that it makes degenerate are given as one, at their mean, since the cell's shape and its k-points can split them, and can lower the point group too. Wavenumbers are harmonic unless they're called anharmonic, and are for each element's commonest isotope. Whether a mode shows in infrared absorption or Raman scattering isn't calculated. A light atom's force constants and own wavenumbers are with every other atom held, along its three principal axes, and aren't lines of a spectrum. Its quartiles are those of the wavenumbers among which its kinetic energy along that axis is shared once all atoms move. Inside the host's bands these are rough, since they rest mostly on the perfect crystal's force constants, and are no sharp lines. A small v is a vacancy.", "structure_in_r²SCAN": {"shape": "One C lies between the sites, with 2 O at 1.31 to 1.33 Å and 2 Hf at 2.35 to 2.61 Å.", "point_group": "C1", "atoms_Å": {"C#1": "0.000 0.000 0.000", "O#2": "0.291 -0.861 -0.944", "O#3": "0.659 1.137 -0.211", "Hf#4": "-1.236 -0.374 1.964", "Hf#5": "2.358 0.015 -1.125"}, "largest_force_left_eV/Å": 0.006}, "electrons_in_r²SCAN": {"net_spin_μB": 0, "least_gap_within_one_spin_at_the_k_point_eV": 3.37, "energies_of_other_net_spins_above_it_unrelaxed_eV": {"2 μB": 2.53}}, "top_of_the_host's_phonon_bands_in_r²SCAN": "820 cm⁻¹, from the force constants of a perfect cell of 144 sites. Those lack the long-range field of the longest longitudinal optical waves, which may lie higher, or in a gap. Without that field a gap among the optical bands can also close, and a mode in it then isn't listed.", "local_modes": [{"r²SCAN_wavenumber_cm⁻¹": 1274, "degeneracy": 1, "lies": "55% above the host's phonon bands", "shares_of_its_kinetic_energy": {"C#1": 0.64, "O#2": 0.28, "O#3": 0.08}, "moves_for_a_longest_of_1": {"C#1": "-0.57 0.13 0.81", "O#2": "0.17 -0.33 -0.43", "O#3": "0.19 0.22 -0.12"}, "changes_of_bonds_with_those_moves": {"C#1–O#2": 1.36, "C#1–O#3": 0.6, "C#1–Hf#4": -0.97, "C#1–Hf#5": 0.87}, "isotopes_in_r²SCAN": [{"change": "¹³C in place of ¹²C at C#1", "wavenumber_cm⁻¹": 1243, "shift_cm⁻¹": -31.3}, {"change": "¹⁸O in place of ¹⁶O at O#2", "wavenumber_cm⁻¹": 1255, "shift_cm⁻¹": -18.8}], "by_method_cm⁻¹": {"r²SCAN": 1274, "HSE06": 1332, "PBEsol": 1251, "RPBE": 1246, "r²SCAN in the larger cell": 1276}, "methods'_range_as_%_of_their_mean": 6.7}, {"r²SCAN_wavenumber_cm⁻¹": 1156, "degeneracy": 1, "lies": "41% above the host's phonon bands", "motion": "C#1 moves to and fro between O#2 and O#3, lengthening one distance as it shortens the other: an asymmetric stretch.", "shares_of_its_kinetic_energy": {"C#1": 0.68, "O#3": 0.23, "O#2": 0.07}, "moves_for_a_longest_of_1": {"C#1": "-0.34 -0.94 -0.09", "O#2": "-0.02 0.24 0.16", "O#3": "0.25 0.42 -0.09"}, "changes_of_bonds_with_those_moves": {"C#1–O#2": -0.88, "C#1–O#3": 1.46, "C#1–Hf#4": -0.26, "C#1–Hf#5": 0.27}, "isotopes_in_r²SCAN": [{"change": "¹³C in place of ¹²C at C#1", "wavenumber_cm⁻¹": 1125, "shift_cm⁻¹": -30.6}, {"change": "¹⁸O in place of ¹⁶O at O#3", "wavenumber_cm⁻¹": 1141, "shift_cm⁻¹": -15.0}], "by_method_cm⁻¹": {"r²SCAN": 1156, "HSE06": 1232, "PBEsol": 1153, "RPBE": 1126, "r²SCAN in the larger cell": 1158}, "methods'_range_as_%_of_their_mean": 9.1}, {"r²SCAN_wavenumber_cm⁻¹": 844, "degeneracy": 1, "lies": "3% above the host's phonon bands, but so near them that the longest longitudinal optical waves, which the cell lacks, may reach it", "motion": "It's mostly a motion of other atoms, with under a tenth of its kinetic energy on C#1.", "shares_of_its_kinetic_energy": {"O#2": 0.45, "O#3": 0.4, "C#1": 0.1}, "moves_for_a_longest_of_1": {"C#1": "0.38 0.01 -0.38", "O#2": "-0.41 -0.91 -0.11", "O#3": "-0.02 0.81 0.47"}, "changes_of_bonds_with_those_moves": {"C#1–O#2": 0.23, "C#1–O#3": 0.36, "C#1–Hf#4": 0.52, "C#1–Hf#5": -0.51}, "isotopes_in_r²SCAN": [{"change": "¹³C in place of ¹²C at C#1", "wavenumber_cm⁻¹": 841, "shift_cm⁻¹": -3.4}], "by_method_cm⁻¹": {"r²SCAN": 844, "HSE06": 856, "PBEsol": 819, "RPBE": 825, "r²SCAN in the larger cell": 844}, "methods'_range_as_%_of_their_mean": 4.4}], "light_atoms_in_r²SCAN": [{"atom": "C#1", "neighbours_Å": {"O#2": 1.311, "O#3": 1.331, "Hf#4": 2.351, "Hf#5": 2.613}, "principal_axes": [{"axis": "0.62 -0.05 -0.78", "force_constant_eV/Å²": 50.3, "own_wavenumber_cm⁻¹": 1068, "quartiles_cm⁻¹": [620, 1270, 1270]}, {"axis": "-0.27 -0.95 -0.15", "force_constant_eV/Å²": 41.8, "own_wavenumber_cm⁻¹": 973, "quartiles_cm⁻¹": [370, 1160, 1160]}, {"axis": "0.74 -0.30 0.60", "force_constant_eV/Å²": 14.2, "own_wavenumber_cm⁻¹": 568, "quartiles_cm⁻¹": [460, 620, 650]}]}], "bonds_by_method_Å": {"mean from C#1 to O#2 and O#3": {"r²SCAN": 1.321, "HSE06": 1.31, "PBEsol": 1.325, "RPBE": 1.331, "r²SCAN in the larger cell": 1.321}}, "host_crystal": {"primitive_cell_Å": ["5.1136 0.0000 -0.0068", "0.0000 5.1816 0.0000", "-0.8647 0.0000 5.2237"], "supercell_matrices": {"96 sites": [[0, 0, -2], [2, 0, 1], [-1, -2, 0]]}}, "run_times": ["r²SCAN relaxation, force constants and local modes, in VASP, in the small cell (97 atoms): 4,290 s on 16 vCPUs (AMD EPYC).", "HSE06 relaxation and displacements, in VASP, in the small cell (97 atoms): 5,338 s on 32 vCPUs (AMD EPYC).", "PBEsol relaxation and displacements, in VASP, in the small cell (97 atoms): 1,304 s on 16 vCPUs (AMD EPYC).", "RPBE relaxation and displacements, in VASP, in the small cell (97 atoms): 1,147 s on 16 vCPUs (AMD EPYC).", "r²SCAN relaxation and displacements, in VASP, in the main cell (145 atoms): 2,531 s on 32 vCPUs (AMD EPYC).", "r²SCAN single point at another spin, in VASP, in the small cell (97 atoms): 134 s on 32 vCPUs (AMD EPYC)."]}